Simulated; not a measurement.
{"formula": "La5Ni2As", "space_group": "I4/mcm", "property": "Bader charges", "method": {"name": "r²SCAN, with Bader's analysis of the density", "program": "our DFT code", "known_error": "In our tests on over 100 crystals, our DFT code's and VASP's mean charges of an element differed by 0.01 e in the median, and by about 0.3 e at most, in perchlorates, where our DFT code's match a calculation with all the electrons."}, "notes": ["Sites are numbered by element in the order of the structure's list, and are given only where an element's atoms differ by 0.05 e or more.", "A Bader charge is not an oxidation state: in a salt it's usually smaller, and in an alloy it also counts how the atoms share the space.", "Our own script averages the atoms' charges, and gives any maximum of the density on a bond between two like atoms of a non-metal or metalloid to those atoms.", "Electrons between the atoms, as in an electride, count as an atom's unless the density has a maximum there."], "structure": {"cell": {"a": 8.076, "c": 13.015}, "sites": [["La", "4c", 0, 0, 0], ["La", "16l", 0.1597, 0.6597, 0.1406], ["Ni", "8h", 0.3757, 0.8757, 0], ["As", "4a", 0, 0, 0.25]], "relaxed_in": "r²SCAN", "starting_structure": "a guess, made by putting other elements into a structure that a learned potential had relaxed, and scaling its cell"}, "values": {"mean_charges_e": {"La": 0.98, "Ni": -1.53, "As": -1.81}, "charges_of_unlike_sites_e": {"La1": 1.02, "La2": 0.96}, "mean_basin_volumes_Å3": {"La": 26.0, "Ni": 24.3, "As": 33.5}}, "ground_state": {"method": "r²SCAN", "program": "our DFT code", "energy_above_hull_meV_per_atom": 75, "magnetic_order": "none"}, "run_times": {"this_property": ["Our DFT code, r²SCAN single point with Bader charges (16 atoms, 200 k-points): 73 s on 4 vCPUs (Intel Xeon)."]}}